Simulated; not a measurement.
{"material": "amorphous Mg₅₀Si₅₀ oxynitride with 36% N", "family": "silicate, aluminate and oxynitride glasses", "design": {"Al": 0, "Mg": 50, "Sr": 0, "La": 0, "Y": 0, "Sc": 0, "Ta": 0, "Ti": 0, "nitrogen": 36}, "nominal_atomic_percent": {"Mg": 22.02, "Si": 22.02, "O": 35.82, "N": 20.15}, "method": "One small cell of this glass, which a learned potential quenched from the melt. r²SCAN in the DFT code relaxed the atoms without spin, in a cell whose volume the potential had set, and HSE06 was run on the result. A gap lies between a cell's highest filled and lowest empty levels at Γ, so tail and defect states count. The formation energy is from the elements' crystals and O₂ and N₂ molecules, with no correction. The quench is many orders of magnitude faster than any real melt's, and the glass has no hydrogen or pores, so a deposited film may be denser or lighter. This composition may crystallise, unmix or lose nitrogen when it is really melted.", "check_against_measurements": "None of these values has been checked against measurements.", "atoms_in_the_cell": {"Mg": 18, "N": 16, "O": 28, "Si": 17}, "shows_crystalline_order": false, "formation_energy_ev_per_atom": -2.232, "r2scan_gap_ev": 3.149, "hse06_gap_ev": 4.008, "relaxation": {"converged": true, "steps": 5, "energy_change_ev": -0.082, "largest_force_left_ev_per_angstrom": 0.058}, "structure_from_the_learned_potential": {"cubic_cell_side_angstrom": 9.778, "positions_angstrom": {"Mg": [[5.495, 6.137, 4.853], [8.091, 8.231, 1.829], [4.548, 9.519, 0.558], [0.785, 6.271, 7.496], [4.961, 9.395, 3.843], [8.955, 4.875, 9.728], [9.722, 0.572, 0.556], [3.222, 5.927, 2.098], [4.567, 3.146, 3.926], [3.99, 6.549, 8.545], [5.622, 8.58, 7.149], [8.903, 0.025, 7.055], [8.689, 4.012, 4.048], [1.277, 3.2, 2.427], [4.613, 3.961, 0.405], [7.023, 1.906, 1.672], [1.305, 2.601, 5.305], [4.2, 1.171, 6.584]], "N": [[7.837, 7.903, 6.548], [1.075, 9.605, 3.657], [8.381, 0.52, 2.159], [0.8, 3.301, 9.085], [4.724, 3.462, 6.136], [2.009, 4.659, 6.173], [3.444, 4.511, 8.567], [1.103, 5.897, 9.61], [6.295, 0.841, 6.929], [8.978, 7.624, 3.762], [1.781, 8.164, 7.182], [6.115, 7.009, 8.511], [8.214, 0.249, 4.956], [7.364, 5.871, 1.034], [2.761, 8.122, 0.028], [1.986, 7.117, 4.705]], "O": [[5.713, 3.561, 1.988], [3.734, 0.087, 2.41], [2.668, 4.163, 1.274], [6.638, 5.369, 6.436], [8.291, 3.654, 1.995], [4.692, 6.02, 0.793], [9.703, 2.28, 3.912], [6.874, 5.056, 3.75], [0.233, 1.733, 6.747], [5.851, 1.401, 0.022], [8.687, 5.75, 7.971], [1.53, 1.426, 1.607], [7.387, 2.959, 5.574], [3.985, 9.64, 8.15], [5.762, 1.401, 4.248], [2.632, 2.308, 7.172], [3.679, 9.35, 5.397], [1.419, 0.589, 8.768], [6.257, 8.001, 4.394], [9.73, 8.316, 0.519], [2.724, 2.139, 3.827], [0.958, 4.678, 3.764], [6.709, 3.223, 8.125], [3.669, 5.178, 3.909], [8.282, 0.971, 8.772], [6.076, 8.304, 1.165], [1.565, 7.159, 2.232], [4.212, 7.061, 6.404]], "Si": [[2.326, 0.783, 2.874], [0.864, 7.875, 3.618], [2.149, 5.391, 4.656], [2.451, 9.073, 8.448], [2.899, 7.977, 5.906], [6.986, 4.676, 2.17], [1.303, 7.417, 0.589], [3.291, 3.903, 6.993], [6.328, 3.765, 6.612], [7.387, 6.533, 7.445], [6.793, 1.552, 8.455], [9.265, 0.711, 3.564], [6.936, 1.336, 5.391], [1.98, 4.433, 9.542], [6.108, 6.835, 0.435], [1.157, 2.061, 8.026], [7.846, 8.248, 4.868]]}}, "structure_relaxed_by_dft": {"cubic_cell_side_angstrom": 9.778, "positions_angstrom": {"Mg": [[5.498, 6.121, 4.871], [8.093, 8.262, 1.831], [4.541, 9.491, 0.552], [0.777, 6.287, 7.489], [4.959, 9.394, 3.839], [8.964, 4.897, 9.726], [9.742, 0.586, 0.564], [3.192, 5.95, 2.086], [4.562, 3.143, 3.927], [3.998, 6.552, 8.53], [5.634, 8.574, 7.14], [8.968, 0.005, 7.047], [8.697, 4.005, 4.036], [1.265, 3.207, 2.421], [4.589, 3.995, 0.426], [7.048, 1.911, 1.645], [1.33, 2.567, 5.3], [4.194, 1.158, 6.591]], "N": [[7.814, 7.91, 6.551], [1.065, 9.614, 3.639], [8.396, 0.539, 2.141], [0.808, 3.293, 9.088], [4.727, 3.472, 6.132], [2.021, 4.639, 6.151], [3.442, 4.522, 8.566], [1.098, 5.905, 9.616], [6.265, 0.84, 6.926], [8.96, 7.625, 3.751], [1.767, 8.181, 7.178], [6.113, 7.028, 8.529], [8.209, 0.257, 4.956], [7.362, 5.865, 1.036], [2.758, 8.116, 0.032], [1.98, 7.114, 4.711]], "O": [[5.721, 3.556, 1.962], [3.719, 0.063, 2.407], [2.659, 4.177, 1.272], [6.631, 5.364, 6.462], [8.3, 3.645, 2.002], [4.674, 6.037, 0.795], [9.715, 2.283, 3.919], [6.872, 5.031, 3.746], [0.274, 1.702, 6.744], [5.863, 1.374, 0.014], [8.694, 5.758, 7.972], [1.538, 1.444, 1.611], [7.38, 2.947, 5.588], [3.979, 9.64, 8.159], [5.751, 1.4, 4.251], [2.656, 2.308, 7.192], [3.683, 9.352, 5.393], [1.429, 0.589, 8.782], [6.254, 7.999, 4.385], [9.722, 8.333, 0.514], [2.732, 2.134, 3.821], [0.958, 4.692, 3.749], [6.721, 3.207, 8.144], [3.67, 5.187, 3.893], [8.285, 0.946, 8.762], [6.072, 8.297, 1.186], [1.545, 7.167, 2.232], [4.2, 7.064, 6.401]], "Si": [[2.323, 0.786, 2.864], [0.853, 7.89, 3.629], [2.152, 5.39, 4.647], [2.45, 9.067, 8.457], [2.886, 7.988, 5.906], [7.001, 4.664, 2.163], [1.28, 7.426, 0.591], [3.298, 3.901, 6.996], [6.328, 3.755, 6.632], [7.386, 6.544, 7.466], [6.8, 1.523, 8.446], [9.256, 0.718, 3.561], [6.924, 1.326, 5.401], [1.97, 4.442, 9.538], [6.105, 6.832, 0.455], [1.177, 2.052, 8.033], [7.842, 8.252, 4.868]]}}, "run_times": ["a learned potential's quench at 7 K/ps in LAMMPS, 4 melts to a run, 4 runs (400 to 404 atoms): 5,325 to 5,374 s each on 4 vCPUs (AMD EPYC, Intel Xeon).", "a learned potential's quench of 6 small cells in LAMMPS (80 atoms): 237 s on 4 vCPUs (Intel Xeon).", "r²SCAN relaxation, 6 runs (79 to 80 atoms): 25 to 41 s each on 16 vCPUs (AMD EPYC, Intel Xeon).", "r²SCAN single point, 6 runs (79 to 80 atoms): 6 to 15 s each on 16 vCPUs (AMD EPYC, Intel Xeon).", "HSE06 single point, 6 runs (79 to 80 atoms): 14 to 33 s each on 16 vCPUs (AMD EPYC, Intel Xeon)."]}